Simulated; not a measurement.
{"title": "Ordered monolayers of R–OH (R = 1H,1H,2H,2H-perfluorodecyl) on bare Rh(111)", "method": "Plane-wave PAW DFT in VASP 6.6.1, at 0 K with no vibrations. rev-vdW-DF2 relaxed the structures, and r²SCAN+rVV10, optB88-vdW and BEEF-vdW are single points on those. The three vdW-DFs use VASP's recommended PAW datasets at 500 eV, and r²SCAN+rVV10 harder ones at 600 eV. The single points have real-space projectors, a dipole correction and on a metal a finer mesh of k-points than the relaxations. Smearing is Gaussian, of 0.15 eV on a metal and otherwise 0.03, and energies are extrapolated to none. At each density, rigid molecules with extended chains were packed from random starts, the learned potential PET-MAD-S with D3 relaxed and varied the best of those, and DFT relaxed the lowest few. The free molecule is the lowest of up to four conformers, with its chain extended.", "known_errors": "This kind of calculation missed our marks against measured monolayers, each of which was compared at its measured density, or else at the one with the lowest energy per molecule. For 33 layers the change of work function was off by 0.5 to 0.6 eV (69 to 87%, by the functional), mostly too negative, which is about as poor as guessing one value. Only 8 of those were measured from a clean face, and there rev-vdW-DF2 was off by 0.4 eV (56%). The tilts of 22 were off by 23° (109%), mostly too large. The thicknesses of 13 were off by 18%, and the densities of 18 by 19%, both mostly too small. The energies are unchecked. A second, harder search of 55 random layers found a packing over 0.1 eV lower for 3 of them, by up to 0.3 eV (16%). It moved their changes of work function, which depend strongly on the packing, by about 0.14 eV (12%) on average, and by up to 1.6 eV. Finer k-points moved 16 layers' energies by at most 0.02 eV (0.3% on average). The layer is a perfect crystal with at most three molecules in its cell, on a flat face. So small a cell can space the heads unevenly, which overstates a layer's crowding. A real layer has disordered chains, domains and pinholes, and may rebuild the face, as thiolates do on Cu, Ag and Au by binding adatoms. The search started from the stated form of the head, with acidic protons free to move, so another form may be lower. No barrier to forming the layer, or to its falling apart, was calculated. The energies leave out the entropy that a gas loses on binding, and any solvent, so they don't by themselves say which density forms. ", "face": {"name": "bare Rh(111)", "made": "The slab was cut from the bulk crystal, with 4 atomic layers. The lowest 2 are held at the bulk's places. It keeps the lattice constants of r²SCAN+rVV10, and was relaxed again in each layer's own cell.", "caveat": "In r²SCAN+rVV10 this slab is slightly lower with weak magnetic moments, which are probably an artefact of the functional."}, "molecule": {"formula": "C₁₀H₅F₁₇O", "smiles": "OCCC(F)(F)C(F)(F)C(F)(F)C(F)(F)C(F)(F)C(F)(F)C(F)(F)C(F)(F)F", "R": "1H,1H,2H,2H-perfluorodecyl"}, "equation": "R–OH → RO* + ½ H₂", "notation": "* marks what is on the face, and a negative energy is downhill from the clean face and the gas. A tilt is from the face's normal, and the thickness runs from the clean face's highest atom to each molecule's highest, both other than H, and is averaged over the cell's molecules. The change of work function is that of the vacuum level over the face, against that under the slab.", "layers": [{"molecules_per_nm²": 3.22, "area_per_molecule_Å²": 31.1, "molecules_in_the_cell": 2, "k_points": "4×8", "energy_of_the_equation_per_molecule_eV": {"rev-vdW-DF2": -0.94, "r²SCAN+rVV10": -1.26, "optB88-vdW": -1.45, "BEEF-vdW": -0.8}, "energy_per_area_in_rev-vdW-DF2_eV_per_nm²": -3.0, "change_of_work_function_eV": {"rev-vdW-DF2": -0.1, "r²SCAN+rVV10": -0.03, "optB88-vdW": -0.06, "BEEF-vdW": 0.07}, "work_function_of_the_clean_slab_eV": {"rev-vdW-DF2": 5.45, "r²SCAN+rVV10": 5.24, "optB88-vdW": 5.46, "BEEF-vdW": 5.36}, "tilt_of_each_tail_degrees": [36, 37], "thickness_Å": 12.9, "gauche_bonds_within_the_cell's_tails": 0, "each_molecule's_bonds_to_the_face_Å": ["O–Rh 2.13, O–Rh 2.14, O–Rh 2.14", "O–Rh 2.12, O–Rh 2.13"], "packings_relaxed_with_the_potential": 80, "DFT's_other_packings_above_it_eV_per_molecule": [0.0, 0.05]}, {"molecules_per_nm²": 2.68, "area_per_molecule_Å²": 37.3, "molecules_in_the_cell": 1, "k_points": "6×8", "energy_of_the_equation_per_molecule_eV": {"rev-vdW-DF2": -0.96, "r²SCAN+rVV10": -1.26, "optB88-vdW": -1.47, "BEEF-vdW": -0.86}, "energy_per_area_in_rev-vdW-DF2_eV_per_nm²": -2.6, "change_of_work_function_eV": {"rev-vdW-DF2": -0.7, "r²SCAN+rVV10": -0.64, "optB88-vdW": -0.68, "BEEF-vdW": -0.55}, "work_function_of_the_clean_slab_eV": {"rev-vdW-DF2": 5.45, "r²SCAN+rVV10": 5.24, "optB88-vdW": 5.46, "BEEF-vdW": 5.36}, "tilt_of_each_tail_degrees": [50], "thickness_Å": 11.5, "gauche_bonds_within_the_cell's_tails": 0, "each_molecule's_bonds_to_the_face_Å": ["O–Rh 2.11, O–Rh 2.13, O–Rh 2.23"], "packings_relaxed_with_the_potential": 59, "DFT's_other_packings_above_it_eV_per_molecule": [0.09, 0.36]}, {"molecules_per_nm²": 2.3, "area_per_molecule_Å²": 43.5, "molecules_in_the_cell": 1, "k_points": "7×7", "energy_of_the_equation_per_molecule_eV": {"rev-vdW-DF2": -0.87, "r²SCAN+rVV10": -1.18, "optB88-vdW": -1.31, "BEEF-vdW": -0.67}, "energy_per_area_in_rev-vdW-DF2_eV_per_nm²": -2.0, "change_of_work_function_eV": {"rev-vdW-DF2": -0.07, "r²SCAN+rVV10": -0.02, "optB88-vdW": -0.05, "BEEF-vdW": 0.06}, "work_function_of_the_clean_slab_eV": {"rev-vdW-DF2": 5.46, "r²SCAN+rVV10": 5.24, "optB88-vdW": 5.47, "BEEF-vdW": 5.36}, "tilt_of_each_tail_degrees": [55], "thickness_Å": 10.5, "gauche_bonds_within_the_cell's_tails": 0, "each_molecule's_bonds_to_the_face_Å": ["O–Rh 2.13, O–Rh 2.14, O–Rh 2.16"], "packings_relaxed_with_the_potential": 54, "DFT's_other_packings_above_it_eV_per_molecule": [0.06, 0.27]}], "between_the_densities": {"molecules_per_nm²_with_the_lowest_energy_per_molecule": {"rev-vdW-DF2": 2.68, "r²SCAN+rVV10": 3.22, "optB88-vdW": 2.68, "BEEF-vdW": 2.68}, "one_density_is_within_0.05_eV_of_the_lowest_in_every_method": true, "energy_of_each_added_molecule_eV": {"from 2.30 to 2.68 per nm²": {"rev-vdW-DF2": -1.5, "r²SCAN+rVV10": -1.8, "optB88-vdW": -2.4, "BEEF-vdW": -2.0}, "from 2.68 to 3.22 per nm²": {"rev-vdW-DF2": -0.8, "r²SCAN+rVV10": -1.3, "optB88-vdW": -1.3, "BEEF-vdW": -0.5}}, "note": "An added molecule's energy is a small difference between two layers, which magnifies their errors several times."}, "structure_of_one_layer": {"molecules_per_nm²": 3.22, "cell_Å": [[-9.375, 6.959, 0.0], [-2.679, -4.639, 0.0], [0.0, 0.0, 42.0]], "atoms_Å": ["Rh -8.04 1.55 1.00 held", "Rh -6.70 0.77 3.19 held", "Rh -5.35 -0.00 5.34", "Rh -4.04 -0.77 7.60", "Rh -10.71 1.55 1.00 held", "Rh -9.37 0.77 3.19 held", "Rh -8.04 -0.00 5.35", "Rh -6.73 -0.80 7.50", "Rh -6.70 3.87 1.00 held", "Rh -5.36 3.09 3.19 held", "Rh -4.02 2.31 5.35", "Rh -2.65 1.56 7.51", "Rh -9.37 3.87 1.00 held", "Rh -8.04 3.09 3.19 held", "Rh -6.68 2.31 5.39", "Rh -5.37 1.51 7.59", "Rh -2.68 -3.09 1.00 held", "Rh -10.71 3.09 3.19 held", "Rh -9.39 2.33 5.42", "Rh -8.04 1.54 7.53", "Rh -2.68 1.55 1.00 held", "Rh -1.34 0.77 3.19 held", "Rh 0.00 0.01 5.35", "Rh -10.68 1.56 7.57", "Rh -1.34 -0.77 1.00 held", "Rh -9.37 5.41 3.19 held", "Rh -8.03 4.63 5.35", "Rh -6.66 3.84 7.53", "Rh -4.02 -0.77 1.00 held", "Rh -2.68 -1.55 3.19 held", "Rh -1.33 -2.32 5.34", "Rh -9.37 3.84 7.56", "Rh -6.70 -0.77 1.00 held", "Rh -5.36 -1.55 3.19 held", "Rh -4.02 -2.30 5.39", "Rh -2.69 -3.07 7.52", "Rh -5.36 1.55 1.00 held", "Rh -4.02 0.77 3.19 held", "Rh -2.66 -0.00 5.39", "Rh -1.35 -0.76 7.55", "O -9.38 5.40 9.01", "C -9.51 5.28 10.44", "C -10.15 6.54 11.02", "C -10.95 6.18 12.25", "F -10.20 5.36 13.08", "F -12.07 5.46 11.88", "C -11.41 7.42 13.09", "F -12.09 8.26 12.24", "F -10.28 8.05 13.52", "C -12.33 7.11 14.32", "F -13.53 6.64 13.86", "F -11.73 6.13 15.06", "C -12.62 8.34 15.26", "F -11.44 8.85 15.72", "F -13.26 9.28 14.51", "C -13.51 7.99 16.51", "F -14.75 7.61 16.08", "F -12.94 6.95 17.18", "C -13.67 9.18 17.53", "F -12.48 9.38 18.16", "F -14.01 10.31 16.85", "C -14.77 8.92 18.62", "F -14.64 7.66 19.11", "F -16.00 9.05 18.04", "C -14.73 9.90 19.84", "F -15.82 9.69 20.60", "F -13.63 9.70 20.59", "F -14.74 11.19 19.41", "H -10.14 4.39 10.63", "H -8.51 5.09 10.86", "H -10.84 6.98 10.28", "H -9.39 7.30 11.27", "O -4.56 0.45 9.25", "C -5.47 -0.04 10.23", "C -6.06 1.14 11.01", "C -7.26 0.73 11.83", "F -7.03 -0.47 12.49", "F -8.37 0.54 11.02", "C -7.63 1.80 12.90", "F -7.72 3.01 12.25", "F -6.59 1.86 13.79", "C -8.98 1.58 13.68", "F -9.99 2.20 13.00", "F -9.26 0.25 13.73", "C -8.94 2.11 15.16", "F -8.24 1.21 15.90", "F -8.30 3.31 15.18", "C -10.36 2.32 15.80", "F -10.86 3.50 15.36", "F -11.19 1.31 15.40", "C -10.33 2.34 17.37", "F -10.14 1.06 17.82", "F -9.28 3.12 17.78", "C -11.64 2.90 18.01", "F -12.72 2.34 17.38", "F -11.68 4.25 17.84", "C -11.80 2.62 19.54", "F -12.86 3.31 20.00", "F -12.01 1.30 19.77", "F -10.70 3.01 20.21", "H -6.30 -0.63 9.75", "H -4.92 -0.74 10.89", "H -6.38 1.92 10.30", "H -5.29 1.57 11.67"]}, "run_times": ["rev-vdW-DF2 relaxation of a molecule in VASP, with the learned potential PET-MAD-S choosing the steps, 2 runs (33 atoms): 599 to 876 s each on 32 vCPUs (AMD EPYC).", "single points of a molecule in VASP, in rev-vdW-DF2, optB88-vdW, BEEF-vdW (33 atoms): 692 s on 32 vCPUs (AMD EPYC).", "single points of a molecule in VASP, in r²SCAN+rVV10 (33 atoms): 335 s on 32 vCPUs (AMD EPYC).", "rev-vdW-DF2 relaxation of a molecule in VASP, with the learned potential PET-MAD-S choosing the steps (2 atoms): 160 s on 8 vCPUs (AMD EPYC).", "single points of a molecule in VASP, in rev-vdW-DF2, optB88-vdW, BEEF-vdW (2 atoms): 206 s on 8 vCPUs (AMD EPYC).", "single points of a molecule in VASP, in r²SCAN+rVV10 (2 atoms): 183 s on 8 vCPUs (AMD EPYC).", "search over packings with the learned potential PET-MAD-S and D3 (104 atoms): 548 s on 32 vCPUs (AMD EPYC).", "rev-vdW-DF2 relaxation in VASP, with the learned potential PET-MAD-S choosing the steps, 9 runs (56 to 104 atoms): 1,521 to 13,538 s each on 32 vCPUs (AMD EPYC, Intel Xeon).", "rev-vdW-DF2 relaxation in VASP, with the learned potential PET-MAD-S choosing the steps, 6 runs (24 to 40 atoms): 1,317 to 3,059 s each on 16 vCPUs (AMD EPYC, Intel Xeon).", "single points in VASP, in rev-vdW-DF2, optB88-vdW, BEEF-vdW, 3 runs (56 to 104 atoms): 3,307 to 12,459 s each on 32 vCPUs (AMD EPYC, Intel Xeon).", "single points in VASP, with no result as it ran out of memory: 6,775 s on 32 vCPUs (Intel Xeon).", "single points in VASP, in r²SCAN+rVV10 (104 atoms): 13,466 s on 60 vCPUs (AMD EPYC).", "single points in VASP, in rev-vdW-DF2, with spin, 3 runs (56 to 104 atoms): 832 to 3,341 s each on 32 vCPUs (AMD EPYC, Intel Xeon).", "single points in VASP, in rev-vdW-DF2, optB88-vdW, BEEF-vdW, 3 runs (24 to 40 atoms): 5,047 to 7,805 s each on 16 vCPUs (AMD EPYC, Intel Xeon).", "single points in VASP, in r²SCAN+rVV10, 5 runs (24 to 60 atoms): 6,478 to 12,409 s each on 32 vCPUs (AMD EPYC, Intel Xeon).", "search over packings with the learned potential PET-MAD-S and D3, 2 runs (56 to 60 atoms): 228 to 231 s each on 16 vCPUs (Intel Xeon)."]}